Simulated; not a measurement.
{"property": "segregation of a dopant, solute or vacancy to a planar fault", "host": "Ru", "host_structure": "hcp", "fault": "top of the slip by 1/3[1 -1 0 0] on (0 0 0 1)", "guest": "Mn on a site of Ru", "series": ["Guests on sites of Ru at the top of the slip by 1/3[1 -1 0 0] on (0 0 0 1) in hcp Ru"], "definition": "A segregation energy is that of the cell with the guest at a site, less that with it at the reference, 9.7 Å from the fault's middle. A negative one means that the fault binds the guest. The crystal has slipped by 0.56 of the vector, where its energy is highest, so a negative one lowers the barrier to slip.", "method": "r²SCAN, with plane waves and PAW, in a fixed periodic cell of 120 sites, in which the faults lie 21 Å apart and the guest 9.4 Å from its images. The learned potential PET-MAD, which knows no charge, relaxed 15 starts, with the guest or its neighbours pushed off each site. r²SCAN relaxed every atom, from each ideal site, keeping each start's symmetry, with each atomic plane's centre held sideways. The plane waves faded out smoothly about a cutoff of 480 eV, with Gaussian smearing of 0.2 eV, and energies are taken to zero width. It was relaxed on 4×4×1 k-points, and its energy is on 7×7×2. The DFT code's search for lower electronic states ran on each final structure, on the coarser mesh, and included magnetic ones. PBEsol and RPBE repeated the main sites as single points on r²SCAN's structures, at 360 and 360 eV. The structures were scaled by 0.996 for PBEsol and 1.011 for RPBE, which brings the pure host to that functional's own volume. There is no spin–orbit coupling, and no vibration or temperature. Neighbours are listed out to 3.22 Å, or to 1.22 times the nearest one's distance if that is more.", "known_errors": "These segregation energies haven't been checked against measurements. Wider or longer cells, or denser k-meshes, moved the energies of ten substitutional solutes in nonmagnetic elemental metals by 0.005 eV (5%) on average, and at most by 0.02. Larger cells weren't tried in compounds. A search with three times the starts and no symmetry changed one of 13 cases drawn at random, none of them an interstitial, by over 0.01 eV. That was Ni in TiN, by 0.06, which can leave its site in several directions. A metal's expansion is an estimate, corrected by the finer mesh's stress and a guessed stiffness, and can differ by 0.05 Å from its relaxed structure's.", "doubts": ["Some of these results are doubtful; see the notes after them."], "segregation_energy_on_the_site_nearest_the_fault's_middle_eV": {"r2SCAN": -0.364, "PBEsol": -0.095, "RPBE": -0.216}, "agreement": "The methods agree on the sign. They span 0.269, or 120% of their mean size.", "sites": [{"height_ang": -1.15, "segregation_energy_eV": {"r2SCAN": -0.364, "PBEsol": -0.095, "RPBE": -0.216}, "r2SCAN": {"without_the_guest": {"neighbours_ang": "3 Ru at 2.618, 2 Ru at 2.673, 6 Ru at 2.704, 1 Ru at 3.219", "bader_charge_e": -0.02}, "neighbours_ang": "2 Ru at 2.642, 2 Ru at 2.650, 1 Ru at 2.685, 2 Ru at 2.703, 4 Ru at 2.740, 1 Ru at 3.172", "move_off_the_site_ang": 0.05, "bader_charge_e": 0.72, "moment_muB": 3.41, "segregation_on_the_coarser_mesh_eV": -0.331}}, {"height_ang": -3.25, "segregation_energy_eV": {"r2SCAN": -0.015, "PBEsol": -0.039, "RPBE": -0.023}, "r2SCAN": {"without_the_guest": {"neighbours_ang": "3 Ru at 2.618, 3 Ru at 2.633, 6 Ru at 2.704", "bader_charge_e": 0.02}, "neighbours_ang": "1 Ru at 2.603, 2 Ru at 2.616, 2 Ru at 2.653, 1 Ru at 2.663, 4 Ru at 2.696, 2 Ru at 2.707", "move_off_the_site_ang": 0.02, "bader_charge_e": 0.7, "moment_muB": 3.03, "segregation_on_the_coarser_mesh_eV": 0.005}}, {"height_ang": -5.37, "segregation_energy_eV": {"r2SCAN": 0.013}, "r2SCAN": {"without_the_guest": {"neighbours_ang": "3 Ru at 2.633, 3 Ru at 2.654, 6 Ru at 2.704", "bader_charge_e": 0.0}, "neighbours_ang": "3 Ru at 2.635, 3 Ru at 2.655, 6 Ru at 2.707", "move_off_the_site_ang": 0.0, "bader_charge_e": 0.69, "moment_muB": 3.08, "segregation_on_the_coarser_mesh_eV": 0.027}}, {"height_ang": -7.52, "segregation_energy_eV": {"r2SCAN": -0.027}, "r2SCAN": {"without_the_guest": {"neighbours_ang": "3 Ru at 2.643, 3 Ru at 2.654, 6 Ru at 2.704", "bader_charge_e": -0.01}, "neighbours_ang": "3 Ru at 2.650, 3 Ru at 2.662, 6 Ru at 2.707", "move_off_the_site_ang": 0.0, "bader_charge_e": 0.7, "moment_muB": 3.16, "segregation_on_the_coarser_mesh_eV": -0.027}}, {"height_ang": 9.65, "role": "the reference", "stands_at_eV": 0.0, "r2SCAN": {"without_the_guest": {"neighbours_ang": "3 Ru at 2.636, 3 Ru at 2.643, 6 Ru at 2.704", "bader_charge_e": 0.0}, "neighbours_ang": "6 Ru at 2.646, 6 Ru at 2.704", "move_off_the_site_ang": 0.0, "bader_charge_e": 0.7, "moment_muB": 3.09}}], "change_in_the_fault's_energy_for_each_percent_of_those_sites_mJ_per_m2": {"about": "It's an estimate for dilute guests spread at random, with no segregation. One part sums the energies on the 6 atomic planes of Ru nearest the fault, and is uncertain by about 4.1, from the reference alone. The other is from the fault's own stress, as each per cent changes the lattice by −0.009%, taken as alike along all axes.", "r2SCAN": -18.6, "its_parts": {"from_the_sites": -18.5, "from_the_lattice": -0.1}}, "relaxation_volume_at_the_reference_from_the_cell's_pressure_r2SCAN_ang3": -0.4, "clean_fault_r2SCAN": {"energy_mJ_per_m2": 1026, "expansion_along_the_normal_ang": 0.11, "volume_for_each_site_ang3": 13.57}, "perfect_crystal_r2SCAN": {"space_group": "P6_3/mmc (194)", "unstrained_cell_to_which_the_indices_refer": {"a_ang": 2.704, "b_ang": 2.704, "c_ang": 4.263, "alpha": 90.0, "beta": 90.0, "gamma": 120.0}, "bulk_modulus_at_fixed_shape_and_sites_GPa": 338}, "structures_r2SCAN": {"about": "The atoms are those nearest the guest, in Å from it, with z along the fault's normal.", "cell_ang": [[8.113, -4.684, 0.0], [0.0, 9.368, 0.0], [0.0, 0.874, 21.427]], "at_a_height_of_-1.15_ang": ["Mn 0.000 0.000 0.000", "Ru -1.366 0.112 2.258", "Ru 1.366 0.112 2.258", "Ru -1.347 -0.761 -2.151", "Ru 1.347 -0.761 -2.151", "Ru 0.000 1.579 -2.172", "Ru -1.361 -2.335 -0.032", "Ru 1.361 -2.335 -0.032", "Ru 2.738 0.015 -0.055", "Ru -2.738 0.015 -0.055", "Ru 1.364 2.377 -0.037", "Ru -1.364 2.377 -0.037", "Ru 0.000 -2.235 2.251", "Ru 0.000 2.435 2.239", "Ru 0.000 -3.101 -2.146", "Ru 2.693 1.572 -2.143", "Ru -2.693 1.572 -2.143", "Ru -2.706 -2.230 2.260", "Ru 2.706 -2.230 2.260", "Ru 0.000 0.016 -4.263", "Ru 2.706 2.447 2.256", "Ru -2.706 2.447 2.256", "Ru 0.000 0.890 4.353", "Ru -2.704 -3.108 -2.157", "Ru 2.704 -3.108 -2.157", "Ru 4.056 -0.769 -2.160", "Ru -4.056 -0.769 -2.160", "Ru 0.000 -4.670 -0.057", "Ru -1.353 3.918 -2.157", "Ru -4.056 2.356 -0.051"], "at_the_reference": ["Mn 0.000 0.000 0.000", "Ru 1.347 0.778 2.139", "Ru 0.000 -1.556 2.139", "Ru -1.347 0.778 2.139", "Ru 1.349 0.779 -2.141", "Ru 0.000 -1.558 -2.140", "Ru -1.349 0.779 -2.141", "Ru 1.348 2.344 0.004", "Ru 2.704 -0.004 0.004", "Ru -1.355 -2.339 0.005", "Ru 1.355 -2.339 0.005", "Ru -2.704 -0.004 0.004", "Ru -1.348 2.344 0.004", "Ru -2.701 -1.559 2.123", "Ru 2.701 -1.559 2.123", "Ru -2.702 -1.559 -2.124", "Ru 2.702 -1.559 -2.124", "Ru 0.000 3.120 2.123", "Ru 0.000 3.121 -2.125", "Ru 0.000 0.000 4.250", "Ru 0.000 -0.001 -4.264", "Ru 2.705 3.123 2.127", "Ru 4.056 0.781 -2.128", "Ru -1.352 -3.904 -2.128", "Ru 1.352 -3.904 -2.128", "Ru 1.352 -3.904 2.128", "Ru -4.056 0.781 -2.128", "Ru -2.705 3.123 -2.127", "Ru -2.705 3.123 2.127", "Ru 0.000 -4.682 0.005"]}, "notes_on_the_results": {"doubts": ["The two farthest sites differ by 0.027 eV, or 7% of the largest energy near the fault, so the reference is that uncertain.", "In PBEsol the largest moments at the main sites are 1.36, 2.47 and 1.21 μB, unlike r²SCAN's, so its energies are of another magnetic state.", "r²SCAN gave the host's atoms moments of up to 0.37 μB, though it isn't a magnet. It tends to overstate metals' magnetism."]}, "run_times": ["r²SCAN relaxation of the perfect crystal, in the DFT code (2 atoms): 19 s on 8 vCPUs (AMD EPYC).", "r²SCAN single points of the perfect crystal, in the DFT code (10 atoms): 38 s on 8 vCPUs (AMD EPYC).", "r²SCAN relaxations and single points along a slip, in the DFT code, 2 runs (10 atoms): 110 to 1,107 s each on 16 vCPUs (AMD EPYC).", "a search of a guest's sites and forms on the learned potential PET-MAD (120 atoms): 39 s on 16 vCPUs (Intel Xeon).", "r²SCAN runs of the wide cell without a guest, in the DFT code, 2 runs (120 atoms): 150 to 1,197 s each on 16 vCPUs (AMD EPYC).", "r²SCAN relaxation and single point of a guest at one site, in the DFT code, 5 runs (120 atoms): 1,416 to 1,799 s each on 32 vCPUs (AMD EPYC, Intel Xeon).", "PBEsol search for the perfect crystal's volume, in the DFT code (2 atoms): 7 s on 8 vCPUs (AMD EPYC).", "PBEsol single points on r²SCAN's structures, in the DFT code, 3 runs (120 atoms): 958 to 1,263 s each on 16 vCPUs (AMD EPYC).", "RPBE search for the perfect crystal's volume, in the DFT code (2 atoms): 9 s on 8 vCPUs (AMD EPYC).", "RPBE single points on r²SCAN's structures, in the DFT code, 3 runs (120 atoms): 992 to 1,052 s each on 16 vCPUs (AMD EPYC)."]}